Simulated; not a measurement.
{"series": "Ordered monolayers: R = undec-10-enyl; bare monoclinic HfO₂(-111); 4.58 molecules per nm²", "what_changes": "the head", "about": "These values are gathered from the members' own records, and the series may have further members that aren't given here. A pair of members is compared in the methods that have both. The methods disagree on it if two put it in opposite orders, each by more than any stated margin, and it's otherwise too close to tell if one is within that margin. Signs are counted likewise. A percentage is null where the mean size is within the margin. Agreement between methods doesn't show that they're right.", "quantities": [{"quantity": "the energy of the equation, per molecule, in eV", "methods_and_checks": ["Plane-wave PAW DFT in VASP 6.6.1, at 0 K with no vibrations. rev-vdW-DF2 relaxed the structures, and r²SCAN+rVV10, optB88-vdW and BEEF-vdW are single points on those. These calculations missed our marks against measured monolayers, as their changes of work function are off by 69 to 87%, mostly too negative, and their energies are unchecked. A second, harder search of 55 random layers found a packing over 0.1 eV lower for 3 of them, by up to 0.3 eV (16%). It moved their changes of work function, which depend strongly on the packing, by about 0.14 eV (12%) on average, and by up to 1.6 eV."], "members": [{"member": "R–COOH → RCOO* + H*", "rev-vdW-DF2": -2.8, "r²SCAN+rVV10": -3.07, "optB88-vdW": -3.29, "BEEF-vdW": -2.09}, {"member": "R–PO(OH)₂ → RPO₃H* + H*", "note": "A proton has passed between the cell's heads, which hold 0 and 2 acidic H, so the equation gives only their average form.", "rev-vdW-DF2": -3.34, "r²SCAN+rVV10": -3.66, "optB88-vdW": -3.77, "BEEF-vdW": -2.51}, {"member": "R–SH → RS* + H*", "note": "Protons moved as it relaxed. In each cell the molecules have given 1 to the face, where by the equation they give 2. The values are of the relaxed structure.", "rev-vdW-DF2": -1.92, "r²SCAN+rVV10": -2.11, "optB88-vdW": -2.34, "BEEF-vdW": -1.17}], "agreement": {"margin": 0.1, "all methods": {"on_each_member's_sign": {"agree": 3, "disagree": 0}, "on_each_pair's_order": {"agree": 3, "disagree": 0}}, "r²SCAN+rVV10 against rev-vdW-DF2": {"on_each_member's_sign": {"agree": 3, "disagree": 0}, "on_each_pair's_order": {"agree": 3, "disagree": 0}, "mean_difference": -0.26, "mean_absolute_difference_as_percent_of_the_mean_size": 9.7, "mean_absolute_difference_in_changes_between_members_as_percent_of_their_mean_size": 9.2}, "optB88-vdW against rev-vdW-DF2": {"on_each_member's_sign": {"agree": 3, "disagree": 0}, "on_each_pair's_order": {"agree": 3, "disagree": 0}, "mean_difference": -0.447, "mean_absolute_difference_as_percent_of_the_mean_size": 16.6, "mean_absolute_difference_in_changes_between_members_as_percent_of_their_mean_size": 4.9}, "BEEF-vdW against rev-vdW-DF2": {"on_each_member's_sign": {"agree": 3, "disagree": 0}, "on_each_pair's_order": {"agree": 3, "disagree": 0}, "mean_difference": 0.763, "mean_absolute_difference_as_percent_of_the_mean_size": 28.4, "mean_absolute_difference_in_changes_between_members_as_percent_of_their_mean_size": 8.5}}}, {"quantity": "the change of work function, in eV", "methods_and_checks": ["Plane-wave PAW DFT in VASP 6.6.1, at 0 K with no vibrations. rev-vdW-DF2 relaxed the structures, and r²SCAN+rVV10, optB88-vdW and BEEF-vdW are single points on those. These calculations missed our marks against measured monolayers, as their changes of work function are off by 69 to 87%, mostly too negative, and their energies are unchecked. A second, harder search of 55 random layers found a packing over 0.1 eV lower for 3 of them, by up to 0.3 eV (16%). It moved their changes of work function, which depend strongly on the packing, by about 0.14 eV (12%) on average, and by up to 1.6 eV."], "members": [{"member": "R–COOH → RCOO* + H*", "rev-vdW-DF2": -1.23, "r²SCAN+rVV10": -1.21, "optB88-vdW": -1.23, "BEEF-vdW": -1.12}, {"member": "R–PO(OH)₂ → RPO₃H* + H*", "note": "A proton has passed between the cell's heads, which hold 0 and 2 acidic H, so the equation gives only their average form.", "rev-vdW-DF2": -1.04, "r²SCAN+rVV10": -0.97, "optB88-vdW": -1.04, "BEEF-vdW": -0.93}, {"member": "R–SH → RS* + H*", "note": "Protons moved as it relaxed. In each cell the molecules have given 1 to the face, where by the equation they give 2. The values are of the relaxed structure.", "rev-vdW-DF2": -0.48, "r²SCAN+rVV10": -0.41, "optB88-vdW": -0.47, "BEEF-vdW": -0.41}], "agreement": {"margin": 0.3, "all methods": {"on_each_member's_sign": {"agree": 3, "disagree": 0}, "on_each_pair's_order": {"agree": 2, "disagree": 0, "too_close_to_tell": 1}}, "r²SCAN+rVV10 against rev-vdW-DF2": {"on_each_member's_sign": {"agree": 3, "disagree": 0}, "on_each_pair's_order": {"agree": 2, "disagree": 0, "too_close_to_tell": 1}, "mean_difference": 0.0533, "mean_absolute_difference_as_percent_of_the_mean_size": 5.8, "mean_absolute_difference_in_changes_between_members_as_percent_of_their_mean_size": 6.7}, "optB88-vdW against rev-vdW-DF2": {"on_each_member's_sign": {"agree": 3, "disagree": 0}, "on_each_pair's_order": {"agree": 2, "disagree": 0, "too_close_to_tell": 1}, "mean_difference": 0.00333, "mean_absolute_difference_as_percent_of_the_mean_size": 0.4, "mean_absolute_difference_in_changes_between_members_as_percent_of_their_mean_size": 1.3}, "BEEF-vdW against rev-vdW-DF2": {"on_each_member's_sign": {"agree": 3, "disagree": 0}, "on_each_pair's_order": {"agree": 2, "disagree": 0, "too_close_to_tell": 1}, "mean_difference": 0.0967, "mean_absolute_difference_as_percent_of_the_mean_size": 10.5, "mean_absolute_difference_in_changes_between_members_as_percent_of_their_mean_size": 5.3}}}]}